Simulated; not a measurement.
{"formula": "LaAgTeSe", "space_group": "P2_1/c", "property": "orbital make-up of the electronic states", "method": {"name": "r²SCAN+rVV10, with Löwdin's projections of the states", "program": "our DFT code", "known_error": "In our tests on 61 crystals, our DFT code and VASP agreed within 0.05 eV on a centre and 1 point on a share nine times in ten, but another choice of orbitals often changes a share by 10 to 60% of itself, and typically moves a centre by 0.1 eV, or by 0.3 for an early metal's d and 0.7 for a metal's p."}, "notes": ["Our DFT code projects the states on free atoms' orbitals, made orthogonal by Löwdin's method, and our own script averages over energy, so counts and shares are approximate.", "A shell's centre is the mean energy of the middle 80% of its filled states, over all its element's atoms, and its marks are the means around their 10% and 90% points. Its count includes its share of the bonds, so a formally empty shell has one too.", "Energies are from the valence-band top, and states are counted down to −12 eV, or −17 for La 5d, Te 5s, Te 5p and Se 4p. A shell may have gaps between its marks, so its centre is a mean and needn't be a level. Weight in a distant band can pull a mark far out, and the centre too.", "The shares of the highest filled and the lowest empty state are means over any states that are degenerate with them. Those within 0.3 eV can differ, since a flatter band nearby can outweigh that state.", "The rest of the states lies in shells that aren't named, such as most elements' outer s, or in no orbital, as between the atoms. Most metals' empty p shells aren't projected on, so their neighbours' counts and shares take in part of that weight.", "The d shell of La is wide enough to take in part of the neighbours' states, so its weight in the filled states can be too high.", "The f shell of La is empty in the free atom, so its count is mixed in from other states, and its weight in the filled states depends much on the projection.", "r²SCAN puts the empty f levels of La too low, so their share of the lowest empty states can be too high.", "These states are calculated without spin–orbit coupling, which would split Se 4p and Te 5p.", "The remaining notes are on the crystal's structure and ground state.", "r²SCAN+rVV10 puts Cu's and Ag's filled d levels too high, so such a compound's gap is typically 0.6 to 1.1 eV too narrow, and can close.", "With spin–orbit coupling a gap in r²SCAN+rVV10 is usually too narrow, so it needn't be nearer the real one than the gap without."], "structure": {"cell": {"a": 6.791, "b": 7.99, "c": 7.862, "beta": 95.3}, "sites": [["Ag", "4e", 0.0506, 0.1728, 0.0324], ["La", "4e", 0.3396, 0.5331, 0.2164], ["Te", "4e", 0.1354, 0.5909, 0.7872], ["Se", "4e", 0.4269, 0.2273, 0.9965]], "relaxed_in": "r²SCAN+rVV10", "starting_structure": "a guess, made by putting other elements into another crystal's structure, and relaxing or resizing it with learned potentials"}, "values": {"filled_shells": {"Ag 4d": {"electrons_per_atom": 9.8, "centre_eV": -4.38, "lower_mark_eV": -5.2, "upper_mark_eV": -2.6}, "La 5d": {"electrons_per_atom": 1.8, "centre_eV": null, "lower_mark_eV": null, "upper_mark_eV": -1.1}, "La 4f": {"electrons_per_atom": 0.2, "centre_eV": -1.66, "lower_mark_eV": -3.7, "upper_mark_eV": -0.6}, "Te 5s": {"electrons_per_atom": 1.7, "centre_eV": -11.1, "lower_mark_eV": -11.3, "upper_mark_eV": -8.2}, "Te 5p": {"electrons_per_atom": 4.6, "centre_eV": -2.47, "lower_mark_eV": -5.1, "upper_mark_eV": -0.7}, "Se 4p": {"electrons_per_atom": 4.6, "centre_eV": -2.69, "lower_mark_eV": -4.6, "upper_mark_eV": -1.1}}, "shares_within_0.3_eV_of_the_valence_band_top_percent": {"Te 5p": 54, "Se 4p": 23, "Ag 4d": 10, "La 5d": 5, "La 4f": 4, "the rest": 3}, "shares_within_0.3_eV_of_the_conduction_band_bottom_percent": {"La 5d": 65, "La 4f": 8, "Te 5p": 7, "Ag 4d": 3, "Se 4p": 2, "Te 5s": 2, "the rest": 13}, "shares_of_the_highest_filled_state_percent": {"Te 5p": 54, "Se 4p": 27, "Ag 4d": 10, "La 5d": 3, "La 4f": 3, "the rest": 3}, "shares_of_the_lowest_empty_state_percent": {"La 5d": 69, "Te 5p": 6, "La 4f": 4, "Te 5s": 3, "Ag 4d": 3, "Se 4p": 1, "the rest": 15}}, "ground_state": {"method": "r²SCAN+rVV10", "program": "our DFT code", "energy_above_hull_meV_per_atom": 0, "magnetic_order": "none"}, "notes_on_the_results": {"notes": ["Part of La 5d lies far down, among the s bands, which pull its lower mark down to −9.9 eV, and can pull its centre too, which comes out at −3.22 eV, so neither is given as a value."]}, "run_times": {"this_property": ["Our DFT code, r²SCAN+rVV10 single point with density of states (16 atoms, 80 k-points, 392-point k-mesh for the density of states): 87 s on 16 vCPUs (AMD EPYC)."]}}